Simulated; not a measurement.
{"formula": "FeTh8S17", "space_group": "C2/m", "property": "orbital make-up of the electronic states", "method": {"name": "r²SCAN, with Löwdin's projections of the states", "program": "our DFT code", "known_error": "In our tests on 61 crystals, our DFT code and VASP agreed within 0.05 eV on a centre and 1 point on a share nine times in ten, but another choice of orbitals often changes a share by 10 to 60% of itself, and typically moves a centre by 0.1 eV, or by 0.3 for an early metal's d and 0.7 for a metal's p."}, "notes": ["Our DFT code projects the states on free atoms' orbitals, made orthogonal by Löwdin's method, and our own script averages over energy, so counts and shares are approximate.", "A shell's centre is the mean energy of the middle 80% of its filled states, over all its element's atoms, and its marks are the means around their 10% and 90% points. Its count includes its share of the bonds, so a formally empty shell has one too.", "Energies are from the valence-band top, and states are counted down to −12 eV, or −17 for Th 6d and S 3p. A shell may have gaps between its marks, so its centre is a mean and needn't be a level. Weight in a distant band can pull a mark far out, and the centre too.", "The shares of the highest filled and the lowest empty state are means over any states that are degenerate with them. Those within 0.3 eV can differ, since a flatter band nearby can outweigh that state.", "In reality the 5f states of Th are much changed by spin–orbit coupling and by correlation, which are left out, so their figures are only a rough guide.", "The rest of the states lies in shells that aren't named, such as most elements' outer s, or in no orbital, as between the atoms. Most metals' empty p shells aren't projected on, so their neighbours' counts and shares take in part of that weight.", "The d shell of Th is wide enough to take in part of the neighbours' states, so its weight in the filled states can be too high.", "The f shell of Th is empty in the free atom, so its count is mixed in from other states, and its weight in the filled states depends much on the projection.", "r²SCAN puts the empty f levels of Th too low, so their share of the lowest empty states can be too high.", "These states are calculated without spin–orbit coupling, which would split Th 5f and Th 6d.", "The remaining notes are on the crystal's structure and ground state.", "r²SCAN can choose the wrong magnetic order, or give one to a crystal that really has none."], "caution": "The crystal's structure or ground state is in some doubt; see the notes after the results.", "values": {"filled_shells": {"Fe 3d": {"electrons_per_atom": 6.3, "centre_eV": -3.19, "lower_mark_eV": -5.0, "upper_mark_eV": -0.2}, "Th 6d": {"electrons_per_atom": 2.2, "centre_eV": null, "lower_mark_eV": null, "upper_mark_eV": -2.4}, "Th 5f": {"electrons_per_atom": 0.6, "centre_eV": -2.62, "lower_mark_eV": -4.2, "upper_mark_eV": -1.4}, "S 3p": {"electrons_per_atom": 4.6, "centre_eV": -3.21, "lower_mark_eV": -4.9, "upper_mark_eV": -1.7}}, "shares_within_0.3_eV_of_the_valence_band_top_percent": {"Fe 3d": 80, "S 3p": 7, "Th 5f": 6, "Th 6d": 4, "the rest": 3}, "shares_within_0.3_eV_of_the_conduction_band_bottom_percent": {"Fe 3d": 68, "Th 6d": 12, "Th 5f": 11, "S 3p": 4, "the rest": 5}, "shares_of_the_highest_filled_state_percent": {"Fe 3d": 80, "S 3p": 7, "Th 5f": 6, "Th 6d": 5, "the rest": 3}, "shares_of_the_lowest_empty_state_percent": {"Fe 3d": 46, "Th 6d": 31, "Th 5f": 14, "S 3p": 3, "the rest": 7}}, "structure": {"cell": {"a": 13.717, "b": 8.658, "c": 10.725, "beta": 100.96}, "sites": [["Fe", "2a", 0, 0, 0], ["Th", "4i", 0.2048, 0, 0.4535], ["Th", "4i", 0.3132, 0, 0.9755], ["Th", "8j", 0.055, 0.2442, 0.7065], ["S", "2c", 0, 0, 0.5], ["S", "4i", 0.0602, 0, 0.2257], ["S", "4i", 0.2056, 0, 0.7195], ["S", "4i", 0.3058, 0, 0.2444], ["S", "4i", 0.4768, 0, 0.8315], ["S", "8j", 0.1274, 0.3032, 0.471], ["S", "8j", 0.1327, 0.1922, 0.9683]], "relaxed_in": "r²SCAN", "starting_structure": "a guess, made by putting other elements into another crystal's structure, and relaxing or resizing it with learned potentials"}, "ground_state": {"method": "r²SCAN", "program": "our DFT code", "energy_above_hull_meV_per_atom": 7, "magnetic_order": "antiferromagnetic"}, "notes_on_the_results": {"notes": ["Part of Th 6d lies far down, among the s bands, which pull its lower mark down to −12.8 eV, and can pull its centre too, which comes out at −4.96 eV, so neither is given as a value.", "The remaining notes are on the crystal's structure and ground state.", "Without a U, the gap in r²SCAN of a compound with moments on an open d shell can be several times too narrow."]}, "run_times": {"this_property": ["Our DFT code, r²SCAN single point with density of states (52 atoms, 48 k-points, 245-point k-mesh for the density of states, spin-polarised): 19 min on 16 vCPUs (Intel Xeon)."]}}